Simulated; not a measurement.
{"subject": "Segregation of Cu to the Σ19 (116)[1-10] symmetric tilt boundary of Mo (bcc)", "series": ["Guests at the Σ19 (116)[1-10] symmetric tilt boundary of Mo (bcc), in which the guest changes", "Cu at the grain boundaries of Mo (bcc), in which the boundary changes", "Cu at the Σ19 (116)[1-10] symmetric tilt boundary of bcc metals, in which the host changes"], "method": "Plane-wave PAW r²SCAN, at a cutoff of 450 eV, with no spin–orbit coupling, zero-point energy or entropy. The periodic cell has 108 sites and one guest for every 0.61 nm² of the boundary, 8.2 Å from its images. Its size is fixed, and its second boundary, whose atoms are held, is 14.1 Å away. The learned potential PET-MAD proposed forms at the boundary from 30 starts. r²SCAN relaxed 7 of those forms, mostly the likeliest to be lowest. The perfect crystal, in a cell of 128 sites, was searched likewise. The starts had the guest both on sites and in holes, and an atom that it replaces goes to the perfect crystal. A guest beside a vacancy wasn't tried, and a large one may lie lower there. Relaxations ran to 0.015 eV/Å, looser than the program's default, on 6 k-points with a Gaussian smearing of 0.25 eV. Each energy is a single point on 32 k-points, at a smearing of 0.15 eV, with a search for lower electronic states, extrapolated to no smearing. In those the program solves a few k-points and interpolates to the rest, which isn't its default, and the search's trials take a coarser mesh. The other cells' meshes are about as dense. The other methods are such single points on r²SCAN's lowest structures, scaled to their own volume of Mo: PBEsol (360 eV, lengths × 0.9932) and RPBE (360 eV, lengths × 1.008). Neighbours are an element's atoms up to 1.25 times as far as its nearest. A segregation energy is a form's energy less that of the guest's lowest form in the perfect crystal, so a negative one means that the boundary binds it. Whether the guest would dissolve or precipitate isn't tested.", "known_errors": "In our tests on 14 cases in metals, twice the area moved the lowest segregation energy by 0.04 eV on average (6% of the mean size, and at most 0.20 eV), and the change in the work of separation by 0.05 eV on average (5% of the mean size, and at most 0.39 eV). Harder searches on other potentials found a form over 0.05 eV lower, in the bulk or at the boundary, in none of 40 random cases, and on the faces in 1 of 40.", "lab_check": "This sort missed its lab check, of segregation energies in metals. Differences between guests' enthalpies in one metal were off by 0.43 eV, or 139% of their measured size. The median of three of our higher-energy boundaries stood for a polycrystal. Ours is the lowest site's energy at 0 K, while a measurement is made hot, and averages over many sites.", "clean_boundary": {"method": "r²SCAN", "crystal": "bcc", "sigma": 19, "disorientation_deg": 26.53, "energy_J_m2": 2.155, "excess_volume_A": 0.3, "work_of_separation_J_m2": 4.65, "roomiest_hole_radius_A": 2.23, "roomiest_hole_radius_in_the_bulk_A": 1.76, "repeat_in_coincidence_cells": 1, "found_by": "A search of 2,052 trials on interatomic potentials, ranked by the learned PET-MAD, varied the grains' slide, the boundary's number of atoms and its repeat, at the crystal's composition. r²SCAN relaxed the lowest candidates, and this is the lowest of those that ended soundly, or the simplest that ties with it. Another form lies within 3% of its energy."}, "in_the_perfect_crystal": [{"form": "in place of Mo", "r²SCAN": {"site_without_the_guest": {"neighbours": "14 Mo at a mean 2.91 Å", "Voronoi_volume_A3": 15.6}, "guest_to_neighbours_A": {"Mo": [2.74, 2.75, 2.75, 2.75, 2.75, 2.75, 2.75, 2.75, 3.1, 3.1, 3.1, 3.1, 3.1, 3.1]}, "guest_Voronoi_volume_A3": 15.7, "largest_move_of_the_host_A": 0.05, "guest_Bader_charge_e": -0.36}}], "at_the_boundary": [{"form": "in place of Mo, 0.5 Å from the plane (the tightest site)", "such_places_per_nm2": 3.27, "r²SCAN": {"site_without_the_guest": {"neighbours": "11 Mo at a mean 2.75 Å", "Voronoi_volume_A3": 14.7}, "guest_to_neighbours_A": {"Mo": [2.53, 2.58, 2.58, 2.6, 2.61, 2.61, 2.61, 2.73, 2.74, 3.06, 3.06]}, "guest_Voronoi_volume_A3": 14.0, "largest_move_of_the_host_A": 0.21, "guest_Bader_charge_e": -0.66, "segregation_energy_eV": -1.39}}, {"form": "in place of Mo, 0.9 Å from the plane", "such_places_per_nm2": 3.27, "r²SCAN": {"site_without_the_guest": {"neighbours": "11 Mo at a mean 2.79 Å", "Voronoi_volume_A3": 15.7}, "guest_to_neighbours_A": {"Mo": [2.52, 2.59, 2.59, 2.6, 2.63, 2.63, 2.65, 2.72, 2.75, 3.08, 3.08]}, "guest_Voronoi_volume_A3": 14.2, "largest_move_of_the_host_A": 0.26, "guest_Bader_charge_e": -0.64, "segregation_energy_eV": -1.22}}, {"form": "interstitial, 0.4 Å from the plane", "such_places_per_nm2": 3.27, "r²SCAN": {"nearest_site_of_the_clean_cell_A": 2.12, "guest_to_neighbours_A": {"Mo": [2.38, 2.43, 2.49, 2.52, 2.52, 2.52, 2.6]}, "guest_Voronoi_volume_A3": 14.1, "largest_move_of_the_host_A": 0.27, "guest_Bader_charge_e": -0.67, "segregation_energy_eV": -0.81}}, {"form": "interstitial, 0.9 Å from the plane", "such_places_per_nm2": 3.27, "r²SCAN": {"nearest_site_of_the_clean_cell_A": 1.93, "guest_to_neighbours_A": {"Mo": [2.34, 2.41, 2.52, 2.52, 2.56, 2.57, 2.62]}, "guest_Voronoi_volume_A3": 14.2, "largest_move_of_the_host_A": 0.41, "guest_Bader_charge_e": -0.66, "segregation_energy_eV": -0.75}}, {"form": "in place of Mo, 1.9 Å from the plane", "such_places_per_nm2": 3.27, "r²SCAN": {"site_without_the_guest": {"neighbours": "13 Mo at a mean 2.88 Å", "Voronoi_volume_A3": 15.7}, "guest_to_neighbours_A": {"Mo": [2.54, 2.63, 2.63, 2.66, 2.67, 2.67, 2.69, 2.77, 2.85, 3.06, 3.07]}, "guest_Voronoi_volume_A3": 15.0, "largest_move_of_the_host_A": 0.22, "guest_Bader_charge_e": -0.51, "segregation_energy_eV": -0.61}}, {"form": "in place of Mo, 1.0 Å from the plane (the roomiest site)", "such_places_per_nm2": 3.27, "r²SCAN": {"site_without_the_guest": {"neighbours": "11 Mo at a mean 2.99 Å", "Voronoi_volume_A3": 19.6}, "guest_to_neighbours_A": {"Mo": [2.67, 2.74, 2.84, 2.86, 2.86, 2.94, 2.94, 3.05, 3.32, 3.32, 3.32, 3.32]}, "guest_Voronoi_volume_A3": 19.3, "largest_move_of_the_host_A": 0.17, "guest_Bader_charge_e": -0.27, "segregation_energy_eV": -0.35}}], "lowest_form": {"segregation_energy_eV": {"r²SCAN": -1.39, "PBEsol": -1.33, "RPBE": -1.16}, "agreement": "The methods agree on the sign. In r²SCAN, PBEsol and RPBE the boundary binds the guest. They span 0.23 eV, or 17% of the largest."}, "cohesion": {"method": "The cell is parted at the weakest cut that was found for the clean boundary (others may be as weak) by 13 Å of vacuum, with a dipole correction, and relaxed. The change in the work of separation is the guest's energy on the faces less that in its lowest form at the boundary (Rice and Wang's measure), so a positive one strengthens it and a negative one embrittles it. This is ideal brittle parting, with no plasticity, and it matters only as far as the guest gathers there. r²SCAN relaxed 3 of the potential's forms on the faces. Some places that would also draw an added Mo atom out of the perfect crystal aren't counted for an added guest.", "lab_check": "This sort passed its lab check, of the sign of a guest's effect on cohesion in metals. Most of those measurements are loose, and the size of the change is unchecked.", "with_the_guest_in_its_lowest_form_on_or_just_under_either_face": {"form": "in place of Mo, 0.5 Å beneath the outermost plane of a face, though open to the vacuum", "r²SCAN": {"site_without_the_guest": {"neighbours": "5 Mo at a mean 2.67 Å"}, "guest_to_neighbours_A": {"Mo": [2.6, 2.62, 2.62, 2.66, 2.93, 3.09, 3.09, 3.21, 3.21]}, "largest_move_of_the_host_A": 0.12, "guest_Bader_charge_e": -0.39, "change_in_work_function_eV": 0.0, "segregation_energy_eV": -1.82}, "change_in_work_of_separation_eV_per_guest": {"r²SCAN": -0.43, "PBEsol": -0.39, "RPBE": -0.56}, "at_this_coverage": {"r²SCAN": {"J_m2": -0.11, "percent_of_the_clean_work": -2.4}}, "agreement": "The methods agree on the sign. In r²SCAN, PBEsol and RPBE it lowers the work of separation of the boundary. They span 0.17 eV, or 30% of the largest."}, "with_the_guest_left_where_that_cut_finds_it": {"form": "in place of Mo, in the outermost plane of a face", "r²SCAN": {"site_without_the_guest": {"neighbours": "5 Mo at a mean 2.65 Å"}, "guest_to_neighbours_A": {"Mo": [2.54, 2.61, 2.61, 2.69, 2.85, 2.96, 2.96]}, "largest_move_of_the_host_A": 0.17, "guest_Bader_charge_e": -0.45, "change_in_work_function_eV": 0.16, "segregation_energy_eV": -1.73}, "change_in_work_of_separation_eV_per_guest": {"r²SCAN": -0.34, "PBEsol": -0.31, "RPBE": -0.48}, "at_this_coverage": {"r²SCAN": {"J_m2": -0.09, "percent_of_the_clean_work": -1.9}}, "agreement": "The methods agree on the sign. In r²SCAN, PBEsol and RPBE it lowers the work of this parting, which isn't the easiest. They span 0.17 eV, or 35% of the largest."}}, "structure": {"about": "The lowest form at the boundary, relaxed in r²SCAN, in Å, from the guest outwards. The boundary is normal to z.", "cell": [[4.456, 6.867, 0.0], [-4.456, 6.867, 0.0], [0.0, 0.0, 28.196]], "atoms": "Cu 0.00 0.00 0.00; Mo 0.00 -1.95 1.62; Mo 0.00 -2.03 -1.60; Mo 0.00 2.57 0.29; Mo 2.21 0.29 -1.35; Mo -2.21 0.29 -1.35; Mo -2.24 0.32 1.31; Mo 2.24 0.32 1.31; Mo 0.00 0.66 2.65; Mo 0.00 0.61 -2.67; Mo -2.18 -2.14 -0.02; Mo 2.18 -2.14 -0.02; Mo -2.23 2.78 -2.07; Mo 2.23 2.78 -2.07; Mo 2.22 2.83 2.03; Mo -2.22 2.83 2.03; Mo 2.23 -1.54 3.17; Mo -2.23 -1.54 3.17; Mo -2.22 -1.61 -3.17; Mo 2.22 -1.61 -3.17; Mo 0.00 -4.32 0.46; Mo 0.00 3.10 -3.63; Mo 0.00 3.17 3.64; Mo 0.00 -1.16 4.71; Mo 0.00 -1.23 -4.70; Mo 2.23 0.97 -4.24; Mo -2.23 0.97 -4.24; Mo -2.23 1.02 4.23; Mo 2.23 1.02 4.23; Mo 0.00 4.83 -1.59; Mo 0.00 4.92 1.63; Mo 0.00 -3.69 3.66; Mo 0.00 -3.75 -3.66; Mo 0.00 1.30 -5.73; Mo 0.00 1.38 5.72; Mo -2.23 -3.33 5.19; Mo 2.23 -3.33 5.19; Mo -2.23 -3.40 -5.21; Mo 2.23 -3.40 -5.21; Mo 2.22 -0.79 6.25; Mo -2.22 -0.79 6.25; Mo 2.22 -0.87 -6.25; Mo -2.22 -0.87 -6.25; Mo 0.00 -6.17 2.77; Mo 0.00 -6.22 -2.78; Mo 0.00 6.82 -0.04; Mo 0.00 5.64 -4.70; Mo 0.00 -2.97 6.74; Mo 0.00 5.70 4.71; Mo 0.00 -3.05 -6.75; Mo 0.00 3.82 -6.74; Mo 0.00 3.90 6.74; Mo 0.00 -0.43 7.79; Mo 2.23 1.66 -7.29; Mo -2.23 1.66 -7.29; Mo 0.00 -0.51 -7.79; Mo -2.23 1.75 7.30; Mo 2.23 1.75 7.30; Mo 0.00 -5.49 5.75; Mo 0.00 -5.57 -5.76; Mo 2.23 -2.60 8.28; Mo -2.23 -2.60 8.28; Mo 2.23 -2.69 -8.29; Mo -2.23 -2.69 -8.29; Mo 0.00 2.10 8.82; Mo 0.00 2.02 -8.84; Mo -2.23 -0.15 -9.33; Mo 2.23 -0.15 -9.33; Mo -2.23 -0.06 9.34; Mo 2.23 -0.06 9.34; Mo 0.00 -4.77 8.82; Mo 0.00 -2.26 9.78; Mo 0.00 6.35 -7.79; Mo 0.00 -2.34 -9.81; Mo 0.00 -4.85 -8.85; Mo 0.00 6.44 7.79; Mo 0.00 4.53 -9.81; Mo 0.00 4.60 9.78; Mo 0.00 0.33 10.88; Mo 2.23 2.37 -10.39; Mo 0.00 0.21 -10.88; Mo -2.23 2.37 -10.39; Mo -2.23 2.46 10.40; Mo 2.23 2.46 10.40; Mo -2.23 -1.91 11.28; Mo 2.23 -1.91 11.28; Mo 2.23 -2.00 -11.30; Mo -2.23 -2.00 -11.30; Mo 0.00 2.80 11.96; Mo 0.00 2.72 -11.98; Mo 0.00 -4.07 11.96; Mo -2.23 0.61 -12.42; Mo 2.23 0.61 -12.42; Mo 0.00 -4.15 -11.98; Mo 0.00 -6.54 10.87; Mo 2.23 0.75 12.50; Mo -2.23 0.75 12.50; Mo 0.00 -6.66 -10.88; Mo 0.00 -1.55 12.67; Mo 0.00 -1.65 -12.76; Mo 0.00 5.32 12.67; Mo 0.00 5.22 -12.76; Mo 0.00 0.89 14.07; Mo 2.23 3.02 -13.60; Mo -2.23 3.02 -13.60; Mo 2.23 -1.29 14.05; Mo -2.23 -1.29 14.05; Mo 0.00 -5.98 14.07"}, "run_times": ["relaxations with the learned potential PET-MAD, which propose the guest's sites, 3 runs (108 to 128 atoms): 71 to 84 s each on 16 vCPUs (AMD EPYC, Intel Xeon).", "r²SCAN relaxation, 18 runs (108 to 129 atoms): 177 to 1,209 s each on 8 vCPUs (AMD EPYC, Intel Xeon).", "r²SCAN single point, with a search for lower electronic states, in the DFT code, 8 runs (108 to 128 atoms): 340 to 1,324 s each on 16 vCPUs (AMD EPYC, Intel Xeon).", "r²SCAN single point, with a search for lower electronic states, in the DFT code, 3 runs (108 to 128 atoms): 45 to 71 s each on one H100.", "PBEsol stresses of the perfect crystal, for its lattice, in the DFT code (1 atoms): 5 s on 16 vCPUs (AMD EPYC).", "PBEsol single point, with a search for lower electronic states, in the DFT code, 2 runs (128 atoms): 23 to 25 s each on one H200.", "RPBE stresses of the perfect crystal, for its lattice, in the DFT code (1 atoms): 4 s on 16 vCPUs (AMD EPYC).", "RPBE single point, with a search for lower electronic states, in the DFT code, 4 runs (108 to 128 atoms): 21 to 26 s each on one H100.", "RPBE single point, with a search for lower electronic states, in the DFT code (128 atoms): 15 s on one H200.", "PBEsol single point, with a search for lower electronic states, in the DFT code, 2 runs (108 atoms): 491 to 1,210 s each on 8 vCPUs (Intel Xeon).", "RPBE single point, with a search for lower electronic states, in the DFT code, 2 runs (108 atoms): 830 to 1,659 s each on 8 vCPUs (Intel Xeon).", "r²SCAN single point, with a search for lower electronic states, in the DFT code (108 atoms): 53 s on one H200.", "PBEsol single point, with a search for lower electronic states, in the DFT code, 3 runs (108 atoms): 23 to 27 s each on one H100."]}